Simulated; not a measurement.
{"material": "R-3m RbTbS₂(10-14) on Pnma La₂S₃(101)", "family": "junctions of semiconductors and insulators", "design": {"substrate": "La2S3", "film": "RbTbS2", "fit": 1}, "method": "Our DFT code. r²SCAN+rVV10 with PAW at 480 eV and a dipole correction, on two stoichiometric slabs that meet at one interface, in vacuum. A metal's slab is about 12 Å thick, and another's about 18 to 22 Å, or less in the densest crystals. The learned potential PET-MAD, with D3, thins the strained film, relaxes each slab's far face, and searches the placings of a few stored endings. It moves a magnetic metal, and some other magnets, only as a whole, and those thin as a usual metal does. For up to three pairs of endings, DFT then relaxes up to 6 Å on each side of the interface, with the rest of the film rigid, and the same atoms of each slab alone. The values are those of the pair with the highest work of separation less the cost of its two cuts, which is the potential's less what the bare slabs gain in DFT. Band edges are the unstrained bulk crystals' in HSE06, plus spin–orbit shifts from r²SCAN in VASP where an element is as heavy as Cu (in a magnet, only with Se, Br, Te or I). They are lined up by the atoms' potentials in each slab's middle, and followed to the interface along any field there. Where a metal's carriers enter r²SCAN's own bands, they are read just behind the relaxed atoms. The crystals were relaxed once beforehand in VASP's r²SCAN+rVV10, and PET-MAD ranked their faces.", "check_against_measurements": {"summary": "The valence offsets were compared with published measurements on 103 pairs, whatever face was measured, and the conduction offsets on 40, many of them derived from measured gaps. They were 0.91 and 0.93 eV off (root mean square). Half of the valence offsets were within 0.38 eV, but 19 missed by over 1 eV, and the worst by 3.9 eV. Sorted afterwards, those with a face that is said to be made neutral by a partly filled plane, or with a warning of a field, did no better than predicting no change, and those with a gap of over 6 eV were about 1.2 eV off. The work and the dipole are unchecked. About a fifth of the library was added after this comparison: most of its magnets, ordered alloys and semimetals, every crystal of over 24 atoms, and those with Pr, Nd or a noble gas.", "properties": {"valence offset": {"bar": "missed, with a mean error in a change of 0.92 eV, against a bar of 0.35 and 1.76 for predicting no change", "least_change_taken_as_resolved": "0.95 eV"}, "conduction offset": {"bar": "missed, with a mean error in a change of 0.70 eV, against a bar of 0.35 and 1.42 for predicting no change", "least_change_taken_as_resolved": "0.95 eV"}}}, "known_limit": "Where our DFT code holds a lanthanide's 4f shell in the core, it uses pslibrary's PAW files with an added f projector. That projector was set by agreement with VASP, so a repeat in VASP isn't wholly independent.", "no_result": "The band edges of bulk La₂S₃ couldn't be calculated, so no DFT was run on the interface. The electrons did not reach self-consistency.", "run_times": ["structure search with the learned potential PET-MAD and D3 (136 atoms): 260 s on 16 vCPUs (AMD EPYC).", "r²SCAN+rVV10 potentials and edges of a bulk crystal in our DFT code, 2 runs (4 to 20 atoms): 5 to 9 s each on 16 vCPUs (AMD EPYC).", "HSE06 band edges of a bulk crystal in our DFT code (20 atoms): 6 s on 60 vCPUs (AMD EPYC).", "HSE06 band edges of a bulk crystal in our DFT code (4 atoms): 20 s on 16 vCPUs (AMD EPYC)."]}